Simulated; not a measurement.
{"formula": "Li2CrPoO6", "space_group": "R3", "property": "band gap", "method": {"name": "HSE06, without phonons or spin–orbit coupling, but for the values that name the coupling", "program": "dft", "known_error": "We have no test on chromates, and in our tests on 35 oxides of other early transition metals with wide gaps, HSE06 lay 1.0 eV above the measured edge of absorption on average."}, "notes": ["The chromate ion also absorbs light below this gap, by an excitation within the ion, so the gap is no edge of absorption.", "HSE06's band edges were sought on its k-mesh, at points where the ground state's bands lie at or near their edges, and where its own levels pointed to a narrower gap. So a place that symmetry doesn't fix is usually taken from those bands, and is only rough.", "The change that spin–orbit coupling makes to the gap is from HSE06 made self-consistent with it.", "Coordinates of k are in the reciprocal axes of the conventional cell.", "The remaining notes are on the crystal's structure and ground state.", "Nearly all the compounds of Po from which the hull is built are copies of like elements' compounds, so a missing competing phase is likelier than usual."], "caution": "The crystal's structure or ground state is in some doubt; see the notes after the results.", "values": {"band_gap_eV": 2.44, "gap_type": "indirect", "valence_top_at": "near k = (0.25, −0.08, 0.05)", "conduction_bottom_at": "near k = (0.35, 0.09, 1.45)", "least_direct_gap_eV": 2.58, "least_direct_gap_at": "near k = (0.11, 0.24, 0)", "band_gap_with_spin_orbit_eV": 2.37, "least_direct_gap_with_spin_orbit_eV": 2.5}, "structure": {"cell": {"a": 5.175, "c": 14.423}, "sites": [["Li", "3a", 0, 0, 0], ["Li", "3a", 0, 0, 0.4781], ["Cr", "3a", 0, 0, 0.2015], ["Po", "3a", 0, 0, 0.7089], ["O", "9b", -0.0065, 0.287, 0.2486], ["O", "9b", 0.0414, 0.6633, 0.7652]], "relaxed_in": "r²SCAN", "starting_structure": "a guess, made by putting other elements into another crystal's structure, with its cell estimated from like compounds, by learned potentials and a fit to DFT's volumes"}, "ground_state": {"method": "r²SCAN", "program": "dft", "energy_above_hull_meV_per_atom": 177, "band_gap_eV": 1.65, "band_gap_with_spin_orbit_eV": 1.6, "magnetic_order": "none", "kind_of_order_is_decided_in_this_method": false}, "notes_on_the_results": {"notes": ["The remaining notes are on the crystal's structure and ground state.", "The crystal's relaxation moved far from the starting structure.", "A rougher run with a net moment of 1 μB held in the primitive cell lay 33 meV per atom lower, so a state with moments probably lies lower."]}, "run_times": {"this_property": ["HSE06 single point with band energies, 2 runs (10 atoms): 54 s (98 k-points, bands at 7 k-points) and 58 s (50 k-points, bands at 3 k-points) on 16 vCPUs (Intel Xeon).", "HSE06+SOC single point with band energies (10 atoms, 50 k-points, bands at 3 k-points): 1.8 min on 16 vCPUs (Intel Xeon).", "Together these used 58 vCPU-minutes."]}}